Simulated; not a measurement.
{"series": "Wet etching by HF₂⁻, with 3 further water molecules: Si–Si bonds of a centre with OH in cages cut from silicon", "what_changes": "the site", "about": "These values are gathered from the members' own records, and the series may have further members that aren't given here. A pair of members is compared in the methods that have both. The methods disagree on it if two put it in opposite orders, each by more than any stated margin, and it's otherwise too close to tell if one is within that margin. Signs are counted likewise. A percentage is null where the mean size is within the margin. Agreement between methods doesn't show that they're right.", "quantities": [{"quantity": "the free-energy barrier at 25 °C, in kJ/mol, as the largest rise from the separate reactants, their complex or an intermediate", "methods_and_checks": ["Each cluster is a free molecule, whose name gives the bond that breaks after a dash, or as atoms 1 and 2 of its SMILES, and one step's rate isn't a film's etch rate. The functionals' values are def2-TZVPD single points by PySCF 2.15.1, in SMD water unless another continuum is named, on B3LYP-D4's structures, which a learned potential proposed, and with B3LYP-D4's vibrations. Any CCSD(T) is Psi4 1.11's DLPNO, with MP2's correction to the basis limit and ωB97M-V's solvation. The separate reactants are the cluster alone, and the etchant with its waters, each at 1 mol/L but for water, which is pure. Every method's barrier is along the path whose top is the lowest found by ωB97M-V, though it may start from a minimum beside that path, and every method's highest free energy is on that same path, which needn't be the lowest by the other methods. These calculations missed their check against measurements. ωB97M-V's barriers are 13 kJ/mol (17%) off on average for molecules in water, and order 49 of 53 clearly different pairs rightly, but its differences are about as far off as the measured ones are large. Against films' etch rates it's 27 kJ/mol (30%) off for Si, Ge and their compounds, and 44 (54%) too low for metals' oxides. It orders only 24 of 35 clear pairs of films rightly, and wrongly makes nitride faster than silica in dilute HF, and Ge slower than Si in H₂O₂."], "members": [{"member": "Si(OH)–Si at a corner of a ten-atom cage cut from silicon and capped with H, as on a (111) face", "note": "Associative.", "ωB97M-V": 83.5, "PBE0-D3(BJ)": 83.2, "r²SCAN-D4": 69.1, "LC-ωPBE-D3(BJ)": 101.8, "ωB97M-V in C-PCM": 79.3}, {"member": "Si(OH)₂–Si on an edge of a ten-atom cage cut from silicon and capped with H, as on a (100) face", "note": "Associative.", "ωB97M-V": 60.5, "PBE0-D3(BJ)": 60.5, "r²SCAN-D4": 47.2, "LC-ωPBE-D3(BJ)": 69.6, "ωB97M-V in C-PCM": 55.4}, {"member": "Si(OH)–Si across the dimer of a nine-atom cage cut from Si(100) and capped with H", "note": "Associative.", "ωB97M-V": 59.5, "PBE0-D3(BJ)": 62.3, "r²SCAN-D4": 48.9, "LC-ωPBE-D3(BJ)": 74.3, "ωB97M-V in C-PCM": 53.9}, {"member": "Si(OH)–Si under the dimer of a nine-atom cage cut from Si(100) and capped with H", "note": "Associative.", "ωB97M-V": 66.6, "PBE0-D3(BJ)": 69.3, "r²SCAN-D4": 63.2, "LC-ωPBE-D3(BJ)": 91.3, "ωB97M-V in C-PCM": 61.2}], "agreement": {"margin": 4.0, "all methods": {"on_each_member's_sign": {"agree": 4, "disagree": 0}, "on_each_pair's_order": {"agree": 5, "disagree": 0, "too_close_to_tell": 1}}, "PBE0-D3(BJ) against ωB97M-V": {"on_each_member's_sign": {"agree": 4, "disagree": 0}, "on_each_pair's_order": {"agree": 5, "disagree": 0, "too_close_to_tell": 1}, "mean_difference": 1.3, "mean_absolute_difference_as_percent_of_the_mean_size": 2.1, "mean_absolute_difference_in_changes_between_members_as_percent_of_their_mean_size": 15.4}, "r²SCAN-D4 against ωB97M-V": {"on_each_member's_sign": {"agree": 4, "disagree": 0}, "on_each_pair's_order": {"agree": 5, "disagree": 0, "too_close_to_tell": 1}, "mean_difference": -10.4, "mean_absolute_difference_as_percent_of_the_mean_size": 15.4, "mean_absolute_difference_in_changes_between_members_as_percent_of_their_mean_size": 45.7}, "LC-ωPBE-D3(BJ) against ωB97M-V": {"on_each_member's_sign": {"agree": 4, "disagree": 0}, "on_each_pair's_order": {"agree": 5, "disagree": 0, "too_close_to_tell": 1}, "mean_difference": 16.7, "mean_absolute_difference_as_percent_of_the_mean_size": 24.8, "mean_absolute_difference_in_changes_between_members_as_percent_of_their_mean_size": 64.4}, "ωB97M-V in C-PCM against ωB97M-V": {"on_each_member's_sign": {"agree": 4, "disagree": 0}, "on_each_pair's_order": {"agree": 5, "disagree": 0, "too_close_to_tell": 1}, "mean_difference": -5.07, "mean_absolute_difference_as_percent_of_the_mean_size": 7.5, "mean_absolute_difference_in_changes_between_members_as_percent_of_their_mean_size": 5.8}}}, {"quantity": "the path's highest free energy above the separate reactants at 25 °C, in kJ/mol", "methods_and_checks": ["Each cluster is a free molecule, whose name gives the bond that breaks after a dash, or as atoms 1 and 2 of its SMILES, and one step's rate isn't a film's etch rate. The functionals' values are def2-TZVPD single points by PySCF 2.15.1, in SMD water unless another continuum is named, on B3LYP-D4's structures, which a learned potential proposed, and with B3LYP-D4's vibrations. Any CCSD(T) is Psi4 1.11's DLPNO, with MP2's correction to the basis limit and ωB97M-V's solvation. The separate reactants are the cluster alone, and the etchant with its waters, each at 1 mol/L but for water, which is pure. Every method's barrier is along the path whose top is the lowest found by ωB97M-V, though it may start from a minimum beside that path, and every method's highest free energy is on that same path, which needn't be the lowest by the other methods. These calculations missed their check against measurements. ωB97M-V's barriers are 13 kJ/mol (17%) off on average for molecules in water, and order 49 of 53 clearly different pairs rightly, but its differences are about as far off as the measured ones are large. Against films' etch rates it's 27 kJ/mol (30%) off for Si, Ge and their compounds, and 44 (54%) too low for metals' oxides. It orders only 24 of 35 clear pairs of films rightly, and wrongly makes nitride faster than silica in dilute HF, and Ge slower than Si in H₂O₂."], "members": [{"member": "Si(OH)–Si at a corner of a ten-atom cage cut from silicon and capped with H, as on a (111) face", "ωB97M-V": 83.5, "PBE0-D3(BJ)": 83.2, "r²SCAN-D4": 69.1, "LC-ωPBE-D3(BJ)": 101.8, "ωB97M-V in C-PCM": 79.3}, {"member": "Si(OH)₂–Si on an edge of a ten-atom cage cut from silicon and capped with H, as on a (100) face", "ωB97M-V": 60.5, "PBE0-D3(BJ)": 60.5, "r²SCAN-D4": 47.2, "LC-ωPBE-D3(BJ)": 69.6, "ωB97M-V in C-PCM": 55.4}, {"member": "Si(OH)–Si across the dimer of a nine-atom cage cut from Si(100) and capped with H", "ωB97M-V": 59.5, "PBE0-D3(BJ)": 62.3, "r²SCAN-D4": 48.9, "LC-ωPBE-D3(BJ)": 74.3, "ωB97M-V in C-PCM": 53.9}, {"member": "Si(OH)–Si under the dimer of a nine-atom cage cut from Si(100) and capped with H", "ωB97M-V": 66.6, "PBE0-D3(BJ)": 69.3, "r²SCAN-D4": 63.2, "LC-ωPBE-D3(BJ)": 91.3, "ωB97M-V in C-PCM": 61.2}], "agreement": {"margin": 4.0, "all methods": {"on_each_member's_sign": {"agree": 4, "disagree": 0}, "on_each_pair's_order": {"agree": 5, "disagree": 0, "too_close_to_tell": 1}}, "PBE0-D3(BJ) against ωB97M-V": {"on_each_member's_sign": {"agree": 4, "disagree": 0}, "on_each_pair's_order": {"agree": 5, "disagree": 0, "too_close_to_tell": 1}, "mean_difference": 1.3, "mean_absolute_difference_as_percent_of_the_mean_size": 2.1, "mean_absolute_difference_in_changes_between_members_as_percent_of_their_mean_size": 15.4}, "r²SCAN-D4 against ωB97M-V": {"on_each_member's_sign": {"agree": 4, "disagree": 0}, "on_each_pair's_order": {"agree": 5, "disagree": 0, "too_close_to_tell": 1}, "mean_difference": -10.4, "mean_absolute_difference_as_percent_of_the_mean_size": 15.4, "mean_absolute_difference_in_changes_between_members_as_percent_of_their_mean_size": 45.7}, "LC-ωPBE-D3(BJ) against ωB97M-V": {"on_each_member's_sign": {"agree": 4, "disagree": 0}, "on_each_pair's_order": {"agree": 5, "disagree": 0, "too_close_to_tell": 1}, "mean_difference": 16.7, "mean_absolute_difference_as_percent_of_the_mean_size": 24.8, "mean_absolute_difference_in_changes_between_members_as_percent_of_their_mean_size": 64.4}, "ωB97M-V in C-PCM against ωB97M-V": {"on_each_member's_sign": {"agree": 4, "disagree": 0}, "on_each_pair's_order": {"agree": 5, "disagree": 0, "too_close_to_tell": 1}, "mean_difference": -5.07, "mean_absolute_difference_as_percent_of_the_mean_size": 7.5, "mean_absolute_difference_in_changes_between_members_as_percent_of_their_mean_size": 5.8}}}]}